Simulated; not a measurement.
{"formula": "RuV4S8", "space_group": "P6_3/mmc", "property": "plasma frequency and Fermi velocity", "method": {"name": "r²SCAN", "program": "The DFT code and BoltzTraP2 26.3.1", "known_error": "In our tests on 28 metals, its plasma frequencies missed the measured ones by 13% in the median and were mostly too high, most of all in the magnets Fe and FeSn, at 1.7 and 2.6 times the measured."}, "notes": ["BoltzTraP2 interpolated the bands from 672 irreducible k-points. The sums over the Fermi surface are at 300 K, without spin–orbit coupling. The plasma frequency is Drude's, unscreened. All electrons are taken to have one mean free path λ, which isn't calculated. Correlations that make electrons heavier are left out.", "These are the figures of the magnetic order that is given, and can change much with that order.", "The remaining notes are on the crystal's structure and ground state.", "Without a U, r²SCAN can turn an insulating sulfide or selenide with moments into a metal, as r²SCAN did GaV₄S₈ in our tests, though most such metals had no gap in HSE06 either."], "caution": "The crystal's structure or ground state is in some doubt; see the notes after the results.", "structure": {"cell": {"a": 6.398, "c": 11.674}, "sites": [["Ru", "2a", 0, 0, 0], ["V", "2b", 0, 0, 0.25], ["V", "6h", 0.4918, 0.9836, 0.25], ["S", "4f", "1/3", "2/3", 0.1207], ["S", "12k", 0.1664, 0.3328, 0.6269]], "relaxed_in": "r²SCAN", "starting_structure": "a guess, made by putting other elements into a known structure and scaling its cell"}, "values": {"plasma_frequency_eV": 1.21, "rms_fermi_velocity_1e5_m_per_s": 1.98, "resistivity_times_mean_free_path_1e-16_ohm_m2": 71.1, "lowest_plasma_frequency_eV": 0.93, "highest_plasma_frequency_eV": 1.63, "resistivity_times_mean_free_path_along_best_axis_1e-16_ohm_m2": 45.8, "resistivity_times_mean_free_path_along_worst_axis_1e-16_ohm_m2": 98.5, "spin_polarisation_of_current_percent": 18}, "ground_state": {"method": "r²SCAN", "program": "dft", "energy_above_hull_meV_per_atom": 82, "magnetic_order": "ferrimagnetic", "kind_of_order_is_decided_in_this_method": false}, "notes_on_the_results": {"notes": ["The plasma frequency is 0.93 eV in the ab plane and 1.63 along c, with a root mean square of 1.21.", "The resistivity times λ is 98.5 × 10⁻¹⁶ Ω m² in the ab plane and 45.8 along c, with a harmonic mean of 71.1.", "The mean plasma frequency is 0.93 eV for the majority spin and 0.78 eV for the minority spin, which add in squares. In these sums the two spins have 0.12 and 0.11 states per eV and atom, with root-mean-square velocities of 2.11 and 1.84 × 10⁵ m/s. With one relaxation time, the current's spin polarisation is 18%, in favour of the majority spin.", "The remaining notes are on the crystal's structure and ground state.", "The magnetic order is undecided, since the lowest states are too close to rank with confidence. DFT often gives a metal weak moments that the real one lacks, so this one's may not be real."]}, "run_times": {"this_property": ["r²SCAN single point with band energies, 8 runs (26 atoms, 320 k-points, spin-polarised): from 75 s (bands at 336 k-points) to 4.0 min (bands at 320 k-points) on 16 vCPUs, summing to 20 min.", "BoltzTraP2, band interpolation and Boltzmann transport, 4 runs (26 atoms, 15 bands): from 4 s (102 irreducible k-points) to 7 s (672 irreducible k-points) on 4 vCPUs (AMD EPYC), summing to 21 s.", "Together these used 5.3 vCPU-hours."]}}